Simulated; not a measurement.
{"series": "The size of Ru on a site of Ge in crystals with a gap, at the charge -1", "what_changes": "the host", "about": "These values are gathered from the members' own records, and the series may have further members that aren't given here. A pair of members is compared in the methods that have both. The methods disagree on it if two put it in opposite orders, each by more than any stated margin, and it's otherwise too close to tell if one is within that margin. Signs are counted likewise. A percentage is null where the mean size is within the margin. Agreement between methods doesn't show that they're right.", "quantities": [{"quantity": "the relaxation volume with the Fermi level tied to the valence band's edge, in Å³", "methods_and_checks": ["Plane-wave PAW DFT, from supercells' stresses, with each method on its own lattice. Against measurements, and as a share of their mean size, HSE06 missed the volumes of 12 dopants in Si, Ge, GaAs and diamond by 20% on average, the pressure shifts of 16 levels in Si, Ge, GaAs and InP by 19%, and the traceless dipoles of 6 defects in Si and diamond by 26%, with every clear sign right. Most of those levels' shifts are largely the band's own. No other host was checked, and so no oxide or nitride."], "members": [{"member": "germanium", "note": "This volume may depend on the supercell."}, {"member": "rutile GeO2", "HSE06": 5.8, "DD-r²SCAN": 6.2, "r²SCAN": 6.3}]}]}